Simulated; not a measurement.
{"property": "structure and energy of a dislocation's core", "host": "BN", "host_structure": "zinc-blende", "dislocation": "90° Shockley partial", "burgers_vector": "1/6⟨112⟩, 1.47 Å long", "line": "⟨110⟩", "glide_plane": "{111}", "form": "another bonding, which relaxed from the start 'glide set, with the double-period reconstruction', split or spread over 4 Å", "series": "The 90° Shockley partial by host and by form, and the dislocations of c-BN.", "cell": "A periodic cell of 288 atoms, 5.1 Å long along the line, has two straight dislocations of opposite sign, joined by a ribbon of intrinsic stacking fault. Each lies 11 Å from the nearest other, and the cell was strained to cancel its mean stress, except along the line. The two cores are chemically unlike, and can carry opposite charges, which shifts each one's electrostatic potential.", "method": "Plane-wave PAW DFT, at 0 K, with no vibrations or spin–orbit coupling. Every run has a cutoff of 330 eV (the middle of its fade, and below the program's default for many elements) and Gaussian smearing of 0.01 eV. r²SCAN relaxed the structures, at its own lattice. The values in HSE06 and a dielectric-dependent r²SCAN hybrid (22.4% exact exchange, which is 1/ε∞ in r²SCAN) are single points on those. Each supercell's energy follows the DFT code's search for lower electronic states, magnetic ones included. Forces are under 0.005 eV/Å on a 1×1×2 k-mesh that is shifted by a quarter step. The final energies and bands are on Γ-centred meshes, of 1×1×6 in r²SCAN, and 1×1×4 in HSE06 and the dielectric-dependent r²SCAN hybrid.", "search": "Classical potentials, fitted to other crystals of this sort or to this one, relaxed 708 starts from elasticity, some after heating. DFT relaxed 3 of their low or well-known forms. The learned potential PET-MAD then relaxed 320 random leaps from the lowest, and DFT relaxed 2 of its other forms. Only neutral, stoichiometric cells of this period were tried.", "definition": "Energies are for each Å of one dislocation, as the mean of the two. The excess is over the same atoms in the perfect crystal, and depends on this cell. The core's energy is that less the array's anisotropic elastic energy and the fault's, such that a lone dipole of width d along x has 2 E_core + 2 K ln(d/b) + γd. So it depends on the choice of b as the core's radius. The excess volume is the cell's over the crystal's for the same atoms, at the crystal's length along the line. Forms are compared by the core's energy, with r²SCAN's elastic and fault energies in every method.", "known_errors": "This kind of calculation missed its check against measurements. Only 4 of 11 HSE06 level depths were within a factor of 1.5 (median error 61%), and those of partials in CdTe, ZnSe and GaN, which charge each other in these cells, were 680–850% too deep. r²SCAN matched 9 of 11 imaged forms, no better than guessing, missing AlN's edge and GaN's mixed core. Two spacings in CdTe were 1% and 11% too wide. Energies and bond lengths are unchecked. For the lowest forms of 12 partials and Lomer dislocations, a cell with 1.8 times the atoms changed the core's energy by 0.005 eV/Å (2%) on average, and the array's HSE06 gap by 0.05 eV (5%). Split and metallic cores can change several times as much. In 19 random cases, twice as many leaps from another seed found a lower form twice, by up to 0.015 eV/Å (4%), and once missed the first search's, by 0.07 eV/Å (12%). In 58 tests of r²SCAN, PBEsol and RPBE on small cells, these settings gave forces within 0.5% of those at 600 eV with the default cores.", "doubts": ["Some of these results are doubtful; see the notes after them."], "excess_energy_eV_per_ang": {"r²SCAN": 2.147, "HSE06": 2.234, "dielectric-dependent r²SCAN hybrid": 2.265}, "in_r²SCAN": {"core_energy_eV_per_ang": 1.051, "elastic_energy_eV_per_ang": 0.996, "prefactor_K_eV_per_ang": 0.493, "fault_energy_mJ_per_m2": 207, "excess_volume_ang3_per_ang": 1.4, "crystal": {"lattice_ang": {"a": 3.61}, "stiffness_GPa": {"C11": 824, "C12": 175, "C44": 468}}}, "forms": {"energy_over_r²SCAN's_lowest_form_eV_per_ang": {"N core: glide set, unreconstructed; B core: another bonding, which relaxed from the start 'glide set, unreconstructed', split or spread over 4 Å": {"r²SCAN": 0.0, "HSE06": 0.0, "dielectric-dependent r²SCAN hybrid": 0.0}, "another bonding, which relaxed from the start 'glide set, with the double-period reconstruction', split or spread over 4 Å": {"r²SCAN": 0.014, "HSE06": 0.004, "dielectric-dependent r²SCAN hybrid": -0.004}}, "agreement": "No method puts another form more than 0.005 eV/Å below r²SCAN's lowest.", "starts_that_gave_no_form_of_their_own": {"glide set, with the single-period reconstruction": "It became like the form: N core: glide set, unreconstructed; B core: another bonding, which relaxed from the start 'glide set, unreconstructed', split or spread over 4 Å."}}, "Kohn_Sham_levels": {"about": "In eV above the perfect crystal's valence edge, as the potential at the atoms farthest from the cores places it, and at the mesh's k-points. Each lowest_empty_level includes any fall that r²SCAN finds on a mesh with 3×3 points across the line, which catches valleys away from Γ. They include the shifts from the array's strain and its fault. Where has_gap is false, bands overlap or are partly filled. bands has up to four filled and four empty ones that reach into the gap (in a magnetic cell each is one spin's), each as its lowest and highest level, its filling, and at its end nearest mid-gap its shares within 2.3 bonds of the N core and the B core (where an even spread gives 0.11).", "r²SCAN": {"crystal's_gap": 5.0, "highest_filled_level": 1.53, "lowest_empty_level": 2.53, "has_gap": true, "sum_of_the_moments'_sizes_muB": 0.86}, "HSE06": {"crystal's_gap": 5.79, "highest_filled_level": 1.56, "lowest_empty_level": 3.42, "has_gap": true, "sum_of_the_moments'_sizes_muB": 1.0, "bands": [[0.52, 0.94, 1.0, 0.82, 0.01], [0.53, 0.92, 1.0, 0.83, 0.01], [1.03, 1.55, 1.0, 0.84, 0.0], [1.03, 1.56, 1.0, 0.84, 0.0], [3.42, 3.85, 0.0, 0.94, 0.0], [3.44, 3.86, 0.0, 0.94, 0.0], [4.55, 5.16, 0.0, 0.0, 0.84], [4.55, 5.16, 0.0, 0.0, 0.84]]}, "dielectric-dependent r²SCAN hybrid": {"crystal's_gap": 6.68, "highest_filled_level": 1.45, "lowest_empty_level": 4.34, "has_gap": true, "sum_of_the_moments'_sizes_muB": 1.12}}, "structure_in_r²SCAN": {"about": "z is along the line, and y normal to {111}. The atoms nearest to a core are given as element, x, y and z in Å from its middle, and Löwdin charge in e (less the cell's mean). Atoms count as bonded within 1.2 times the crystal's bond, and like ones that share no unlike neighbour within 1.22 times their covalent radii's sum and 1.4 bonds (1.5 if both lack a neighbour). A core is named after the element of most of its oddly bonded atoms.", "cell_ang": [[12.5, -12.57, 0.03], [14.13, 12.57, 0.05], [0.0, 0.0, 5.11]], "N core": {"period_ang": 5.11, "in_5.11_ang_of_line": {"rings_of_3_4_5_or_7_atoms": {}, "atoms_without_their_four_usual_neighbours": {"N bonded to 3 B": 4}}, "shortest_and_longest_bonds_ang": {"B–N": [1.48, 1.71]}, "least_and_greatest_bond_angle_deg": [98, 130], "least_and_greatest_Voronoi_volume_percent_over_the_crystal's": [-6.2, 12.4], "atoms": ["N 0.11 -0.16 2.54 -0.30", "N 0.11 -0.16 5.09 -0.30", "B -0.29 0.46 1.27 0.39", "B 0.52 0.47 3.82 0.40", "B 0.08 -1.65 2.55 0.37", "B 0.08 -1.65 5.09 0.37", "N -1.89 -0.03 1.26 -0.37", "N -1.97 -0.11 3.81 -0.42", "N 0.05 2.03 1.26 -0.38", "N 0.20 2.05 3.82 -0.38", "N 2.10 -0.02 3.82 -0.37", "N 2.18 -0.10 1.27 -0.42", "N 0.79 -2.17 3.82 -0.37", "N 0.79 -2.18 1.27 -0.37", "B -2.48 0.50 5.07 0.38", "B -2.48 0.50 2.56 0.38", "N -1.37 -2.16 5.10 -0.37", "N -1.37 -2.16 2.54 -0.37", "B -2.02 -1.59 1.26 0.38", "B -2.04 -1.59 3.81 0.37", "B -0.64 2.56 5.08 0.39", "B -0.64 2.56 2.55 0.39", "B 2.19 -1.59 3.82 0.38", "B 2.21 -1.60 1.27 0.37", "B 2.71 0.50 0.01 0.38", "B 2.71 0.50 2.53 0.38"]}, "B core": {"period_ang": 5.11, "in_5.11_ang_of_line": {"rings_of_3_4_5_or_7_atoms": {"5": 1, "7": 5}, "atoms_without_their_four_usual_neighbours": {"B bonded to 1 B and 3 N": 2, "B bonded to 3 N": 3, "N bonded to 3 B": 1}}, "shortest_and_longest_bonds_ang": {"B–N": [1.43, 1.73], "B–B": [1.76, 1.76]}, "least_and_greatest_bond_angle_deg": [92, 132], "least_and_greatest_Voronoi_volume_percent_over_the_crystal's": [-6.5, 16.1], "atoms": ["N 0.17 -0.26 3.97 -0.39", "B -0.16 0.41 0.32 0.15", "B 0.21 0.41 2.71 0.44", "N 0.65 -0.23 1.44 -0.36", "B -1.76 0.42 1.05 0.14", "B 0.18 -1.82 3.90 0.38", "B 0.31 -1.80 1.35 0.39", "N 0.14 1.88 2.63 -0.38", "N 0.14 1.91 0.09 -0.37", "B -2.07 0.40 3.75 0.49", "B 2.13 0.27 1.35 0.38", "B 2.29 0.35 3.91 0.45", "N -2.33 -0.23 2.46 -0.38", "B -0.55 2.42 3.90 0.38", "B -0.57 2.45 1.32 0.39", "N 0.97 -2.34 0.06 -0.38", "N -2.53 -0.24 5.00 -0.37", "N 0.97 -2.35 2.63 -0.38", "N -1.35 -2.26 1.28 -0.39", "N -1.38 -2.32 3.85 -0.39", "N -1.99 1.88 3.83 -0.38", "N 2.74 -0.28 0.06 -0.38", "N -1.99 1.93 1.26 -0.37", "N 2.77 -0.28 2.64 -0.38", "B -2.17 -1.81 2.54 0.37", "B 1.59 2.38 0.08 0.37", "B -2.21 -1.82 5.09 0.39", "B 1.61 2.39 2.61 0.38", "N 2.28 1.83 1.34 -0.38", "N 2.29 1.84 3.90 -0.38"]}}, "notes_on_the_results": {"doubts": ["A core is split or spread over 4 Å, so its parts lie nearer to the other dislocation than its middle does, and its energy depends on this cell more than a compact one's."]}, "run_times": ["r²SCAN relaxations of a clean dipole's atoms and cell, in the DFT code, 4 runs (288 atoms): 853 to 1,063 s each on 8 vCPUs (AMD EPYC).", "r²SCAN band edges of a clean dipole, in the DFT code, 2 runs (288 atoms): 26 to 38 s each on 16 vCPUs (AMD EPYC).", "r²SCAN band edges of a clean dipole, in the DFT code (288 atoms): 18 s on one H200.", "r²SCAN single point of a clean dipole, with a search for lower electronic states, in the DFT code (288 atoms): 237 s on 8 vCPUs (AMD EPYC).", "HSE06 single point of a clean dipole, with a search for lower electronic states, in the DFT code (288 atoms): 19 s on one H200.", "dielectric-dependent r²SCAN hybrid single point of a clean dipole, with a search for lower electronic states, in the DFT code (288 atoms): 30 s on one H200.", "r²SCAN relaxations of the stacking fault alone, in the DFT code (12 atoms): 14 s on 8 vCPUs (AMD EPYC).", "a search for other forms of the cores, with the learned potential PET-MAD, 2 runs (288 atoms): 868 to 1,046 s each on 16 vCPUs (AMD EPYC).", "r²SCAN single point of the perfect supercell, with a search for lower electronic states, in the DFT code (288 atoms): 103 s on 8 vCPUs (AMD EPYC).", "HSE06 single point of the perfect supercell, with a search for lower electronic states, in the DFT code (288 atoms): 18 s on one H200.", "dielectric-dependent r²SCAN hybrid single point of the perfect supercell, with a search for lower electronic states, in the DFT code (288 atoms): 24 s on one H200."]}